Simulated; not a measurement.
{"property": "local vibrational modes of a defect", "host": "bixbyite In₂O₃", "formula": "In2O3", "defect": "an interstitial H", "symbol": "H_i", "charge": "+1", "space_group_of_the_host": "Ia-3", "series": ["Local modes of an interstitial atom in bixbyite In₂O₃", "Local modes of H_i in bixbyite In₂O₃, by charge", "Local modes of H_i(+1) across hosts"], "method": "Every value is calculated by DFT, and not measured, in the plane-wave PAW program VASP 6.6.1, and is in the meta-GGA r²SCAN unless it's under another method's name. The cell has 80 sites, on the lattice of r²SCAN in our DFT code, with one mean-value k-point, a cutoff of 500 eV and the PAW files H_GW, In_d and O_GW_new. Its charge has a uniform background, and its forces no correction for that. Each run began with a rough one in PBEsol, from neutral atoms, whose mismatch in charge can set off a BRMIX warning there. The form and spin that it starts from were the lowest at this charge in HSE06, in a search of many sites, shapes and spins in our DFT code, on an earlier build, in which this charge is stable for some Fermi levels. That leaves out states whose carrier spreads into the host's bands. Such a search misses a lower form in about 4% of cases. r²SCAN relaxed that start, and moved the light atom (H#1) by ±0.02 Å along three axes. The other force constants began as the perfect supercell's in r²SCAN, with guessed springs for new bonds. Those that a local mode needs were then calculated, by further moves along it, until at least 95% of it lay along calculated moves. That analysis is by our own code. To compare methods, the screened hybrid HSE06 and the GGAs PBEsol and RPBE were each set to relax the defect in that cell, and to move it there along the highest of those modes, up to three (only the highest of a degenerate set), allowing for a small change in their shape. All keep that one lattice. Each method's own would change its values. A stretch's anharmonic levels solve Schrödinger's equation on r²SCAN's curve along that mode alone. That leaves out its coupling to bends, rotation and the neighbours' own motion, which matters most for H between two atoms or in a strong hydrogen bond. There is no dispersion term, spin–orbit coupling, temperature or zero-point expansion of the lattice.", "lab_check": "For modes of H, r²SCAN passed a check against 43 measured lines, mostly stretches, in Si, Ge, III–V and II–VI compounds and oxides. Taking the anharmonic fundamental where one is given, it was 3.3% off on average and 12% at worst, and its changes between defects in one host were 15% off, with the right sign in all 61 that were over 3%. Ten of those stretches have only a harmonic value, which was 5% too high on average. With the same anharmonic shifts, HSE06 was about 4% off (mostly too high), PBEsol 6% (mostly too low) and RPBE 3%. Over both H and heavier atoms, 45 isotope shifts were 4.6% off. Most of the measured lines were read in abstracts, reviews and tables, and no mode in a gap of the host's bands was among them.", "known_error": "In 95 defects in oxides, nitrides and other crystals with wide gaps, a cell of about twice this size changed local modes by 0.5% on average and 2.6% at most, but for one that relaxed otherwise. A 2×2×2 k-mesh changed those of about 120 defects by 0.2% on average and 3% at most. Harder PAW files at 950 eV changed 115 defects' modes by 0.5% on average and 7% at most. Moving every atom changed three defects' by at most 0.2%. A mode near a band's edge can count as local in one cell and not in another, and one can be missed if it's weakly localised, above all in a gap, or if it lies mostly on a displaced neighbour. Under 1,000 cm⁻¹ HSE06's values, which come from its forces, are now and then rough. ", "definitions": "A local mode here lies outside the perfect crystal's phonon bands (over 1% above their top, or in a gap and 2.5% clear of them), and has at least 30% of its kinetic energy on the light atoms and their neighbours. The defect's other atoms may have modes of their own, which are given apart, and only where they were calculated and lie over 2% above the bands. The point group is that of the atoms within about 3 Å of the defect, to 0.05 Å. Modes that it makes degenerate are given as one, at their mean, since the cell's shape and its k-points can split them, and can lower the point group too. Wavenumbers are harmonic unless they're called anharmonic, and are for each element's commonest isotope. Whether a mode shows in infrared absorption or Raman scattering isn't calculated. A light atom's force constants and own wavenumbers are with every other atom held, along its three principal axes, and aren't lines of a spectrum. Its quartiles are those of the wavenumbers among which its kinetic energy along that axis is shared once all atoms move. Inside the host's bands these are rough, since they rest mostly on the perfect crystal's force constants, and are no sharp lines. A small v is a vacancy.", "notes": ["The perfect host's force constants were calculated with the PAW file In_d_GW in place of In_d."], "structure_in_r²SCAN": {"shape": "One H lies between the sites, with 1 O at 0.99 Å.", "point_group": "C1", "atoms_Å": {"H#1": "0.000 0.000 0.000", "O#2": "-0.675 0.388 -0.608", "O#3": "1.274 0.554 1.118"}, "largest_force_left_eV/Å": 0.006}, "electrons_in_r²SCAN": {"net_spin_μB": 0, "least_gap_within_one_spin_at_the_k_point_eV": 2.58, "energies_of_other_net_spins_above_it_unrelaxed_eV": {"2 μB": 2.56}}, "top_of_the_host's_phonon_bands_in_r²SCAN": "628 cm⁻¹, from the force constants of a perfect cell of 160 sites. Those lack the long-range field of the longest longitudinal optical waves, which may lie higher, or in a gap. Without that field a gap among the optical bands can also close, and a mode in it then isn't listed.", "local_modes": [{"r²SCAN_wavenumber_cm⁻¹": 3292, "degeneracy": 1, "lies": "424% above the host's phonon bands", "motion": "It mainly stretches O#2–H#1.", "shares_of_its_kinetic_energy": {"H#1": 0.94, "O#2": 0.06}, "moves_for_a_longest_of_1": {"H#1": "0.66 -0.45 0.60", "O#2": "-0.04 0.03 -0.04"}, "changes_of_bonds_with_those_moves": {"H#1–O#2": 1.06}, "direction_of_H#1's_move": "9° from a ⟨111⟩ direction", "isotopes_in_r²SCAN": [{"change": "D in place of H at H#1", "wavenumber_cm⁻¹": 2397, "shift_cm⁻¹": -895.0, "ratio_of_H's_to_D's": 1.373}, {"change": "¹⁸O in place of ¹⁶O at O#2", "wavenumber_cm⁻¹": 3281, "shift_cm⁻¹": -10.8}], "anharmonic_in_r²SCAN": {"fundamental_cm⁻¹": "not given, as the stretch pulls on the neighbours too hard for one coordinate to describe it, which makes its harmonic value rough too", "change_in_O#2–H#1_in_Å_and_energy_in_eV": ["-0.264 2.869", "-0.132 0.474", "0.000 0.000", "0.132 0.236", "0.264 0.684", "0.396 1.128", "0.528 1.493"]}, "by_method_cm⁻¹": {"r²SCAN": 3292, "HSE06": 3379, "PBEsol": 3012, "RPBE": 3165}, "methods'_range_as_%_of_their_mean": 11.4}, {"r²SCAN_wavenumber_cm⁻¹": 1037, "degeneracy": 1, "lies": "65% above the host's phonon bands", "motion": "H#1 moves across its bond to O#2: a bend, or wag.", "shares_of_its_kinetic_energy": {"H#1": 0.96}, "moves_for_a_longest_of_1": {"H#1": "0.31 0.90 0.31"}, "direction_of_H#1's_move": "26° from a ⟨100⟩ direction", "isotopes_in_r²SCAN": [{"change": "D in place of H at H#1", "wavenumber_cm⁻¹": 750, "shift_cm⁻¹": -286.6, "ratio_of_H's_to_D's": 1.382}], "by_method_cm⁻¹": {"r²SCAN": 1037, "HSE06": 1036, "PBEsol": 1021, "RPBE": 1018}, "methods'_range_as_%_of_their_mean": 1.9}, {"r²SCAN_wavenumber_cm⁻¹": 876, "degeneracy": 1, "lies": "39% above the host's phonon bands", "motion": "H#1 moves across its bond to O#2: a bend, or wag.", "shares_of_its_kinetic_energy": {"H#1": 0.95, "O#2": 0.03}, "moves_for_a_longest_of_1": {"H#1": "0.68 0.02 -0.74"}, "direction_of_H#1's_move": "3° from a ⟨110⟩ direction", "isotopes_in_r²SCAN": [{"change": "D in place of H at H#1", "wavenumber_cm⁻¹": 641, "shift_cm⁻¹": -234.9, "ratio_of_H's_to_D's": 1.367}, {"change": "¹⁸O in place of ¹⁶O at O#2", "wavenumber_cm⁻¹": 874, "shift_cm⁻¹": -1.4}], "by_method_cm⁻¹": {"r²SCAN": 876, "HSE06": 911, "PBEsol": 896, "RPBE": 874}, "methods'_range_as_%_of_their_mean": 4.2}, {"r²SCAN_wavenumber_cm⁻¹": 282, "degeneracy": 1, "lies": "in the gap between the host's phonon bands, from 259 to 290 cm⁻¹", "motion": "It's mostly a motion of other atoms, with under a tenth of its kinetic energy on H#1.", "shares_of_its_kinetic_energy": {"O#2": 0.58}, "moves_for_a_longest_of_1": {"H#1": "-0.32 0.03 0.46", "O#2": "-0.63 -0.01 0.78"}, "isotopes_in_r²SCAN": [{"change": "¹⁸O in place of ¹⁶O at O#2", "wavenumber_cm⁻¹": 272, "shift_cm⁻¹": -10.2}]}], "light_atoms_in_r²SCAN": [{"atom": "H#1", "neighbours_Å": {"O#2": 0.988}, "nearest_N_O_or_F_that_it_faces": "O#3, at 1.78 Å from it and 2.61 Å from O#2, with an angle of 139° at the H", "principal_axes": [{"axis": "-0.66 0.45 -0.60", "force_constant_eV/Å²": 37.8, "own_wavenumber_cm⁻¹": 3194, "quartiles_cm⁻¹": [3290, 3290, 3290]}, {"axis": "0.32 0.89 0.32", "force_constant_eV/Å²": 3.87, "own_wavenumber_cm⁻¹": 1022, "quartiles_cm⁻¹": [1040, 1040, 1040]}, {"axis": "0.68 0.02 -0.74", "force_constant_eV/Å²": 2.72, "own_wavenumber_cm⁻¹": 857, "quartiles_cm⁻¹": [880, 880, 880]}], "harmonic_zero_point_energy_saved_by_D_meV": 90}], "bonds_by_method_Å": {"H#1–O#2": {"r²SCAN": 0.988, "HSE06": 0.983, "PBEsol": 1.012, "RPBE": 0.997}, "H#1···O#3": {"r²SCAN": 1.783, "HSE06": 1.772, "PBEsol": 1.71, "RPBE": 1.745}}, "host_crystal": {"primitive_cell_Å": ["5.0785 5.0785 5.0785", "5.0785 -5.0785 -5.0785", "-5.0785 5.0785 -5.0785"], "supercell_matrices": {"80 sites": [[1, 0, 1], [0, 1, 1], [-1, -1, 0]]}}, "run_times": ["r²SCAN relaxation, force constants and local modes, in VASP, in the small cell (81 atoms): 2,639 s on 16 vCPUs (AMD EPYC).", "HSE06 relaxation and displacements, in VASP, in the small cell (81 atoms): 1,648 s on 32 vCPUs (Intel Xeon).", "PBEsol relaxation and displacements, in VASP, in the small cell (81 atoms): 832 s on 16 vCPUs (Intel Xeon).", "RPBE relaxation and displacements, in VASP, in the small cell (81 atoms): 457 s on 16 vCPUs (AMD EPYC).", "r²SCAN single point at another spin, in VASP, in the small cell (81 atoms): 277 s on 16 vCPUs (Intel Xeon)."]}